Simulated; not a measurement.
{"series": "Selective deposition: each precursor on a layer of BuPO₃H₂ [butylphosphonic acid] on amorphous SiO₂ with 4.1 OH per nm²", "what_changes": "the precursor", "about": "These values are gathered from the members' own records, and the series may have further members that aren't given here. A pair of members is compared in the methods that have both. The methods disagree on it if two put it in opposite orders, each by more than any stated margin, and it's otherwise too close to tell if one is within that margin. Signs are counted likewise. A percentage is null where the mean size is within the margin. Agreement between methods doesn't show that they're right.", "quantities": [{"quantity": "the whole precursor's adsorption energy on the full layer, in eV", "methods_and_checks": ["Plane-wave PAW DFT on slabs in the DFT code. Learned potentials proposed the structures, r²SCAN+rVV10 converged them, and any other method is a single point on those. Energies have no zero-point terms. Each member has the fastest of its searched reactions, by transition-state theory at 250 °C and 10 Pa, so the sort can change along the series. A product can fall back until its by-product leaves, or until a further step uses it up, which is assumed to take a second. An H atom that splits off an arriving molecule on a metal is assumed not to return. The layer is one packing in a small periodic cell, on an ideal slab, and a missing molecule repeats in every cell. A real layer has a range of gaps, and boundaries and dirt, and can spread aside to make room. A co-reactant can also change it, as by hydrolysing a silane's remaining ligands. So these numbers don't say whether a real film grows. No barrier in a layer has been checked against a measurement. Forty cases on layers were searched again, from another seed and with twice the effort. In r²SCAN+rVV10, 76 bound states moved by 0.06 eV on average (5% of the binding), and three were lower by 0.2 to 0.9 eV. 126 reactions' tops moved by 0.15 eV (13% of their mean distance from the gas's level): 12 were lower by 0.2 to 1.3 eV, and 14 higher by 0.2 to 1.0. So the fastest rate at 250 °C moved over a hundredfold on 17 of 75 faces. Both searches share their potentials and their rules for sites, and can miss the same path. These are calculated steps on ideal slabs, and no forecast of whether or where a film grows, even where the methods agree. A rule that we built on such steps called 22 of 50 published cases of selective deposition rightly (44%), where always saying “no selectivity” gets 25."], "members": [{"member": "Hf(NEtMe)₄ [tetrakis(ethylmethylamido)hafnium]", "r²SCAN+rVV10": -0.96, "rev-vdW-DF2": -0.9, "optB88-vdW": -1.38, "HSE06-D3(BJ)": -1.01, "ωB97M-V": -1.11}, {"member": "Hf(NMe₂)₄ [tetrakis(dimethylamido)hafnium]", "r²SCAN+rVV10": -0.79, "rev-vdW-DF2": -0.71, "optB88-vdW": -1.11, "HSE06-D3(BJ)": -0.83, "ωB97M-V": -0.9}, {"member": "Hf(OtBu)₄ [tetrakis(tert-butoxo)hafnium]", "r²SCAN+rVV10": -1.07, "rev-vdW-DF2": -1.03, "optB88-vdW": -1.55, "HSE06-D3(BJ)": -1.1, "ωB97M-V": -1.18}, {"member": "HfCl₄ [hafnium tetrachloride]", "r²SCAN+rVV10": -2.01, "rev-vdW-DF2": -1.62, "optB88-vdW": -1.96, "HSE06-D3(BJ)": -2.02, "ωB97M-V": -2.24}, {"member": "HfCp(NMe₂)₃ [(cyclopentadienyl)tris(dimethylamido)hafnium]", "r²SCAN+rVV10": -0.91, "rev-vdW-DF2": -0.84, "optB88-vdW": -1.25, "HSE06-D3(BJ)": -0.91, "ωB97M-V": -1.04}, {"member": "HfCp₂Me₂ [bis(cyclopentadienyl)dimethylhafnium]", "r²SCAN+rVV10": -0.83, "rev-vdW-DF2": -0.77, "optB88-vdW": -1.1, "HSE06-D3(BJ)": -0.85, "ωB97M-V": -0.98}, {"member": "HfI₄ [hafnium tetraiodide]", "r²SCAN+rVV10": -1.67, "rev-vdW-DF2": -1.22, "optB88-vdW": -1.69, "HSE06-D3(BJ)": -2.02, "ωB97M-V": -2.13}, {"member": "Mo(CO)₆ [hexacarbonylmolybdenum]", "r²SCAN+rVV10": -0.82, "rev-vdW-DF2": -0.65, "optB88-vdW": -1.02, "HSE06-D3(BJ)": -0.82, "ωB97M-V": -0.89}, {"member": "Mo(NtBu)₂(NMe₂)₂ [bis(tert-butylimido)bis(dimethylamido)molybdenum]", "r²SCAN+rVV10": -0.94, "rev-vdW-DF2": -0.87, "optB88-vdW": -1.36, "HSE06-D3(BJ)": -0.99, "ωB97M-V": -1.07}, {"member": "Mo(PhEt)₂ [bis(ethylbenzene)molybdenum]", "r²SCAN+rVV10": -0.94, "rev-vdW-DF2": -0.79, "optB88-vdW": -1.23, "HSE06-D3(BJ)": -0.95}, {"member": "Mo(cht)(CO)₃ [tricarbonyl(cycloheptatriene)molybdenum]", "r²SCAN+rVV10": -0.76, "rev-vdW-DF2": -0.68, "optB88-vdW": -0.98, "HSE06-D3(BJ)": -0.78, "ωB97M-V": -0.82}, {"member": "MoCl₅ [molybdenum pentachloride]", "r²SCAN+rVV10": -0.8, "rev-vdW-DF2": -0.63, "optB88-vdW": -0.97, "HSE06-D3(BJ)": -0.9}, {"member": "MoF₆ [molybdenum hexafluoride]", "r²SCAN+rVV10": -0.98, "rev-vdW-DF2": -0.51, "optB88-vdW": -0.92, "HSE06-D3(BJ)": -0.63}, {"member": "MoOCl₄ [tetrachlorooxomolybdenum]", "r²SCAN+rVV10": -0.88, "rev-vdW-DF2": -0.68, "optB88-vdW": -1.02, "HSE06-D3(BJ)": -0.96}, {"member": "MoO₂Cl₂ [dichlorodioxomolybdenum]", "r²SCAN+rVV10": -0.87, "rev-vdW-DF2": -0.66, "optB88-vdW": -0.88, "HSE06-D3(BJ)": -0.84, "ωB97M-V": -0.94}, {"member": "Ru(EtCp)(dmpd) [(2,4-dimethylpentadienyl)(ethylcyclopentadienyl)ruthenium]", "r²SCAN+rVV10": -0.88, "rev-vdW-DF2": -0.83, "optB88-vdW": -1.18, "HSE06-D3(BJ)": -0.86, "ωB97M-V": -0.98}, {"member": "Ru(PhEt)(Et-chd) [(1-ethyl-1,4-cyclohexadiene)(ethylbenzene)ruthenium]", "r²SCAN+rVV10": -0.95, "rev-vdW-DF2": -0.87, "optB88-vdW": -1.23, "HSE06-D3(BJ)": -0.97}, {"member": "Ru(chd)(CO)₃ [tricarbonyl(1,3-cyclohexadiene)ruthenium]", "r²SCAN+rVV10": -0.77, "rev-vdW-DF2": -0.68, "optB88-vdW": -1.0, "HSE06-D3(BJ)": -0.76, "ωB97M-V": -0.83}, {"member": "Ru(dmbd)(CO)₃ [tricarbonyl(2,3-dimethylbutadiene)ruthenium]", "r²SCAN+rVV10": -0.73, "rev-vdW-DF2": -0.68, "optB88-vdW": -1.0, "HSE06-D3(BJ)": -0.76, "ωB97M-V": -0.83}, {"member": "Ru(tmm)(CO)₃ [tricarbonyl(trimethylenemethane)ruthenium]", "r²SCAN+rVV10": -0.77, "rev-vdW-DF2": -0.65, "optB88-vdW": -0.97, "HSE06-D3(BJ)": -0.75, "ωB97M-V": -0.83}, {"member": "RuCp₂ [bis(cyclopentadienyl)ruthenium]", "r²SCAN+rVV10": -0.81, "rev-vdW-DF2": -0.73, "optB88-vdW": -1.03, "HSE06-D3(BJ)": -0.8, "ωB97M-V": -0.92}, {"member": "RuO₄ [ruthenium tetroxide]", "r²SCAN+rVV10": -0.72, "rev-vdW-DF2": -0.54, "optB88-vdW": -0.74, "HSE06-D3(BJ)": -0.7}]}, {"quantity": "the energy of the fastest reaction's top on the full layer, from the reactants, in eV", "methods_and_checks": ["Plane-wave PAW DFT on slabs in the DFT code. Learned potentials proposed the structures, r²SCAN+rVV10 converged them, and any other method is a single point on those. Energies have no zero-point terms. Each member has the fastest of its searched reactions, by transition-state theory at 250 °C and 10 Pa, so the sort can change along the series. A product can fall back until its by-product leaves, or until a further step uses it up, which is assumed to take a second. An H atom that splits off an arriving molecule on a metal is assumed not to return. The layer is one packing in a small periodic cell, on an ideal slab, and a missing molecule repeats in every cell. A real layer has a range of gaps, and boundaries and dirt, and can spread aside to make room. A co-reactant can also change it, as by hydrolysing a silane's remaining ligands. So these numbers don't say whether a real film grows. No barrier in a layer has been checked against a measurement. Forty cases on layers were searched again, from another seed and with twice the effort. In r²SCAN+rVV10, 76 bound states moved by 0.06 eV on average (5% of the binding), and three were lower by 0.2 to 0.9 eV. 126 reactions' tops moved by 0.15 eV (13% of their mean distance from the gas's level): 12 were lower by 0.2 to 1.3 eV, and 14 higher by 0.2 to 1.0. So the fastest rate at 250 °C moved over a hundredfold on 17 of 75 faces. Both searches share their potentials and their rules for sites, and can miss the same path. These are calculated steps on ideal slabs, and no forecast of whether or where a film grows, even where the methods agree. A rule that we built on such steps called 22 of 50 published cases of selective deposition rightly (44%), where always saying “no selectivity” gets 25."], "members": [{"member": "Hf(NEtMe)₄ [tetrakis(ethylmethylamido)hafnium]", "note": "[C₄H₉O₃P]H* + Hf(NEtMe)₄ → [C₄H₉O₃P]Hf(NEtMe)₃* + HNEtMe, where the inhibitor's group is in square brackets. Its top is a constrained structure, and no saddle.", "r²SCAN+rVV10": -0.43, "rev-vdW-DF2": 0.01, "optB88-vdW": -0.68, "HSE06-D3(BJ)": -0.27, "ωB97M-V": -0.75}, {"member": "Hf(NMe₂)₄ [tetrakis(dimethylamido)hafnium]", "note": "[C₄H₉O₃P]H* + Hf(NMe₂)₄ → [C₄H₉O₃P]Hf(NMe₂)₃* + HNMe₂, where the inhibitor's group is in square brackets. Its top is a constrained structure, and no saddle.", "r²SCAN+rVV10": -0.57, "rev-vdW-DF2": -0.29, "optB88-vdW": -0.82, "HSE06-D3(BJ)": -0.44, "ωB97M-V": -0.77}, {"member": "Hf(OtBu)₄ [tetrakis(tert-butoxo)hafnium]", "note": "[C₄H₉O₃P]H* + Hf(OtBu)₄ → [C₄H₉O₃P]Hf(OtBu)₃* + tBuOH, where the inhibitor's group is in square brackets. Its top is a constrained structure, and no saddle.", "r²SCAN+rVV10": -0.69, "rev-vdW-DF2": -0.23, "optB88-vdW": -1.06, "HSE06-D3(BJ)": -0.38, "ωB97M-V": -1.03}, {"member": "HfCl₄ [hafnium tetrachloride]", "note": "[C₄H₉O₃P]H* + HfCl₄ → [C₄H₉O₃P]HfCl₃* + HCl, where the inhibitor's group is in square brackets.", "r²SCAN+rVV10": -1.15, "rev-vdW-DF2": -0.84, "optB88-vdW": -1.16, "HSE06-D3(BJ)": -1.09, "ωB97M-V": -1.27}, {"member": "HfCp(NMe₂)₃ [(cyclopentadienyl)tris(dimethylamido)hafnium]", "note": "[C₄H₉O₃P]H* + HfCp(NMe₂)₃ → [C₄H₉O₃P]Hf(C₅H₅)(NMe₂)₂* + HNMe₂, where the inhibitor's group is in square brackets. Its top is a constrained structure, and no saddle.", "r²SCAN+rVV10": -0.44, "rev-vdW-DF2": -0.2, "optB88-vdW": -0.76, "HSE06-D3(BJ)": -0.36, "ωB97M-V": -0.67}, {"member": "HfCp₂Me₂ [bis(cyclopentadienyl)dimethylhafnium]", "note": "[C₄H₉O₃P]H* + HfCp₂Me₂ → [C₄H₉O₃P]Hf(C₅H₅)₂Me* + CH₄, where the inhibitor's group is in square brackets.", "r²SCAN+rVV10": -0.14, "rev-vdW-DF2": -0.06, "optB88-vdW": -0.4, "HSE06-D3(BJ)": -0.12, "ωB97M-V": -0.17}, {"member": "HfI₄ [hafnium tetraiodide]", "note": "[C₄H₉O₃P]H* + HfI₄ → [C₄H₉O₃P]HfI₃* + HI, where the inhibitor's group is in square brackets.", "r²SCAN+rVV10": -1.45, "rev-vdW-DF2": -1.08, "optB88-vdW": -1.55, "HSE06-D3(BJ)": -1.72, "ωB97M-V": -1.77}, {"member": "Mo(CO)₆ [hexacarbonylmolybdenum]", "note": "[C₄H₁₀O₃P]* + Mo(CO)₆ → [C₄H₁₀O₃P]Mo(CO)₅* + CO, where the inhibitor's group is in square brackets.", "r²SCAN+rVV10": 0.65, "rev-vdW-DF2": 0.84, "optB88-vdW": 0.42, "HSE06-D3(BJ)": 0.7, "ωB97M-V": 0.48}, {"member": "Mo(NtBu)₂(NMe₂)₂ [bis(tert-butylimido)bis(dimethylamido)molybdenum]", "note": "[C₄H₉O₃P]H* + Mo(NtBu)₂(NMe₂)₂ → [C₄H₉O₃P]Mo(NtBu)₂(NMe₂)* + HNMe₂, where the inhibitor's group is in square brackets. Its top is a constrained structure, and no saddle.", "r²SCAN+rVV10": -0.99, "rev-vdW-DF2": -0.86, "optB88-vdW": -1.35, "HSE06-D3(BJ)": -0.97, "ωB97M-V": -1.07}, {"member": "Mo(PhEt)₂ [bis(ethylbenzene)molybdenum]", "note": "[C₄H₁₀O₃P]* + Mo(PhEt)₂ → [C₄H₁₀O₃P]Mo(PhEt)* + PhEt, where the inhibitor's group is in square brackets. Its top is a constrained structure, and no saddle. Its products apart lie higher still.", "r²SCAN+rVV10": 1.8, "rev-vdW-DF2": 2.05, "optB88-vdW": 1.43, "HSE06-D3(BJ)": 1.96}, {"member": "Mo(cht)(CO)₃ [tricarbonyl(cycloheptatriene)molybdenum]", "note": "[C₄H₁₀O₃P]* + Mo(cht)(CO)₃ → [C₄H₁₀O₃P]Mo(cht)(CO)₂* + CO, where the inhibitor's group is in square brackets.", "r²SCAN+rVV10": 1.04, "rev-vdW-DF2": 1.24, "optB88-vdW": 0.74, "HSE06-D3(BJ)": 1.06, "ωB97M-V": 0.72}, {"member": "MoCl₅ [molybdenum pentachloride]", "note": "[C₄H₉O₃P]H* + MoCl₅ → [C₄H₉O₃P]MoCl₄* + HCl, where the inhibitor's group is in square brackets.", "r²SCAN+rVV10": 0.02, "rev-vdW-DF2": 0.13, "optB88-vdW": -0.21, "HSE06-D3(BJ)": -0.02}, {"member": "MoF₆ [molybdenum hexafluoride]", "note": "[C₄H₉O₃P]H* + MoF₆ → [C₄H₉O₃P]MoF₅* + HF, where the inhibitor's group is in square brackets. Its top is a constrained structure, and no saddle. Its products apart lie higher still.", "r²SCAN+rVV10": 0.03, "rev-vdW-DF2": 0.27, "optB88-vdW": 0.01}, {"member": "MoOCl₄ [tetrachlorooxomolybdenum]", "note": "[C₄H₉O₃P]H* + MoOCl₄ → [C₄H₉O₃P]MoOCl₃* + HCl, where the inhibitor's group is in square brackets.", "r²SCAN+rVV10": 0.26, "rev-vdW-DF2": 0.36, "optB88-vdW": 0.03, "HSE06-D3(BJ)": 0.21}, {"member": "MoO₂Cl₂ [dichlorodioxomolybdenum]", "note": "[C₄H₉O₃P]H* + MoO₂Cl₂ → [C₄H₉O₃P]MoO₂Cl* + HCl, where the inhibitor's group is in square brackets.", "r²SCAN+rVV10": -0.43, "rev-vdW-DF2": -0.17, "optB88-vdW": -0.45, "HSE06-D3(BJ)": -0.37, "ωB97M-V": -0.48}, {"member": "Ru(EtCp)(dmpd) [(2,4-dimethylpentadienyl)(ethylcyclopentadienyl)ruthenium]", "note": "[C₄H₉O₃P]H* + Ru(EtCp)(dmpd) → [C₄H₉O₃P]Ru(EtCp)* + Hdmpd, where the inhibitor's group is in square brackets.", "r²SCAN+rVV10": 0.78, "rev-vdW-DF2": 0.95, "optB88-vdW": 0.43, "HSE06-D3(BJ)": 0.88, "ωB97M-V": 0.64}, {"member": "Ru(PhEt)(Et-chd) [(1-ethyl-1,4-cyclohexadiene)(ethylbenzene)ruthenium]", "note": "[C₄H₁₀O₃P]* + Ru(PhEt)(Et-chd) → [C₄H₁₀O₃P]Ru(PhEt)* + Et-chd, where the inhibitor's group is in square brackets. It rises to its products."}, {"member": "Ru(chd)(CO)₃ [tricarbonyl(1,3-cyclohexadiene)ruthenium]", "note": "[C₄H₁₀O₃P]* + Ru(chd)(CO)₃ → [C₄H₁₀O₃P]Ru(chd)(CO)₂* + CO, where the inhibitor's group is in square brackets. Its top is a constrained structure, and no saddle.", "r²SCAN+rVV10": 1.04, "rev-vdW-DF2": 1.25, "optB88-vdW": 0.73, "HSE06-D3(BJ)": 1.1, "ωB97M-V": 0.65}, {"member": "Ru(dmbd)(CO)₃ [tricarbonyl(2,3-dimethylbutadiene)ruthenium]", "note": "[C₄H₁₀O₃P]* + Ru(dmbd)(CO)₃ → [C₄H₁₀O₃P]Ru(dmbd)(CO)₂* + CO, where the inhibitor's group is in square brackets.", "r²SCAN+rVV10": 0.82, "rev-vdW-DF2": 0.97, "optB88-vdW": 0.48, "HSE06-D3(BJ)": 0.93, "ωB97M-V": 0.62}, {"member": "Ru(tmm)(CO)₃ [tricarbonyl(trimethylenemethane)ruthenium]", "note": "[C₄H₁₀O₃P]* + Ru(tmm)(CO)₃ → [C₄H₁₀O₃P]Ru(tmm)(CO)₂* + CO, where the inhibitor's group is in square brackets.", "r²SCAN+rVV10": 1.12, "rev-vdW-DF2": 1.3, "optB88-vdW": 0.82, "HSE06-D3(BJ)": 1.2, "ωB97M-V": 0.9}, {"member": "RuCp₂ [bis(cyclopentadienyl)ruthenium]", "note": "[C₄H₉O₃P]H* + RuCp₂ → [C₄H₉O₃P]Ru(C₅H₅)* + CpH, where the inhibitor's group is in square brackets.", "r²SCAN+rVV10": 1.81, "rev-vdW-DF2": 1.99, "optB88-vdW": 1.55, "HSE06-D3(BJ)": 2.03, "ωB97M-V": 1.81}, {"member": "RuO₄ [ruthenium tetroxide]", "note": "[C₄H₉O₃P]H* + RuO₄ → [C₄H₉O₃P]ORuO₂(OH)*, where the inhibitor's group is in square brackets.", "r²SCAN+rVV10": 0.6, "rev-vdW-DF2": 0.65, "optB88-vdW": 0.54, "HSE06-D3(BJ)": 0.59}]}, {"quantity": "the whole precursor's adsorption energy on the layer with one molecule missing, in eV", "methods_and_checks": ["Plane-wave PAW DFT on slabs in the DFT code. Learned potentials proposed the structures, r²SCAN+rVV10 converged them, and any other method is a single point on those. Energies have no zero-point terms. Each member has the fastest of its searched reactions, by transition-state theory at 250 °C and 10 Pa, so the sort can change along the series. A product can fall back until its by-product leaves, or until a further step uses it up, which is assumed to take a second. An H atom that splits off an arriving molecule on a metal is assumed not to return. The layer is one packing in a small periodic cell, on an ideal slab, and a missing molecule repeats in every cell. A real layer has a range of gaps, and boundaries and dirt, and can spread aside to make room. A co-reactant can also change it, as by hydrolysing a silane's remaining ligands. So these numbers don't say whether a real film grows. No barrier in a layer has been checked against a measurement. Forty cases on layers were searched again, from another seed and with twice the effort. In r²SCAN+rVV10, 76 bound states moved by 0.06 eV on average (5% of the binding), and three were lower by 0.2 to 0.9 eV. 126 reactions' tops moved by 0.15 eV (13% of their mean distance from the gas's level): 12 were lower by 0.2 to 1.3 eV, and 14 higher by 0.2 to 1.0. So the fastest rate at 250 °C moved over a hundredfold on 17 of 75 faces. Both searches share their potentials and their rules for sites, and can miss the same path. These are calculated steps on ideal slabs, and no forecast of whether or where a film grows, even where the methods agree. A rule that we built on such steps called 22 of 50 published cases of selective deposition rightly (44%), where always saying “no selectivity” gets 25."], "members": [{"member": "Hf(NEtMe)₄ [tetrakis(ethylmethylamido)hafnium]", "r²SCAN+rVV10": -1.62, "rev-vdW-DF2": -1.39, "optB88-vdW": -2.12, "HSE06-D3(BJ)": -1.6, "ωB97M-V": -1.87}, {"member": "Hf(NMe₂)₄ [tetrakis(dimethylamido)hafnium]", "r²SCAN+rVV10": -1.38, "rev-vdW-DF2": -1.25, "optB88-vdW": -1.76, "HSE06-D3(BJ)": -1.38, "ωB97M-V": -1.54}, {"member": "Hf(OtBu)₄ [tetrakis(tert-butoxo)hafnium]", "r²SCAN+rVV10": -1.21, "rev-vdW-DF2": -0.84, "optB88-vdW": -1.73, "HSE06-D3(BJ)": -1.07, "ωB97M-V": -1.55}, {"member": "HfCl₄ [hafnium tetrachloride]", "r²SCAN+rVV10": -2.31, "rev-vdW-DF2": -1.99, "optB88-vdW": -2.47, "HSE06-D3(BJ)": -2.4, "ωB97M-V": -2.63}, {"member": "HfCp(NMe₂)₃ [(cyclopentadienyl)tris(dimethylamido)hafnium]", "r²SCAN+rVV10": -1.03, "rev-vdW-DF2": -0.95, "optB88-vdW": -1.4, "HSE06-D3(BJ)": -1.09, "ωB97M-V": -1.21}, {"member": "HfCp₂Me₂ [bis(cyclopentadienyl)dimethylhafnium]", "r²SCAN+rVV10": -0.8, "rev-vdW-DF2": -0.76, "optB88-vdW": -1.14, "HSE06-D3(BJ)": -0.91, "ωB97M-V": -0.93}, {"member": "HfI₄ [hafnium tetraiodide]", "r²SCAN+rVV10": -2.17, "rev-vdW-DF2": -1.81, "optB88-vdW": -2.3, "HSE06-D3(BJ)": -2.5, "ωB97M-V": -2.63}, {"member": "Mo(CO)₆ [hexacarbonylmolybdenum]", "r²SCAN+rVV10": -0.86, "rev-vdW-DF2": -0.77, "optB88-vdW": -1.26, "HSE06-D3(BJ)": -0.9, "ωB97M-V": -0.99}, {"member": "Mo(NtBu)₂(NMe₂)₂ [bis(tert-butylimido)bis(dimethylamido)molybdenum]", "r²SCAN+rVV10": -1.0, "rev-vdW-DF2": -0.96, "optB88-vdW": -1.58, "HSE06-D3(BJ)": -1.08, "ωB97M-V": -1.21}, {"member": "Mo(PhEt)₂ [bis(ethylbenzene)molybdenum]", "note": "The full layer's own pose binds less well without the missing molecule.", "r²SCAN+rVV10": -0.76, "rev-vdW-DF2": -0.72, "optB88-vdW": -1.21, "HSE06-D3(BJ)": -0.83}, {"member": "Mo(cht)(CO)₃ [tricarbonyl(cycloheptatriene)molybdenum]", "r²SCAN+rVV10": -0.64, "rev-vdW-DF2": -0.58, "optB88-vdW": -1.03, "HSE06-D3(BJ)": -0.71, "ωB97M-V": -0.78}, {"member": "MoCl₅ [molybdenum pentachloride]", "r²SCAN+rVV10": -1.66, "rev-vdW-DF2": -1.53, "optB88-vdW": -1.87, "HSE06-D3(BJ)": -1.83}, {"member": "MoF₆ [molybdenum hexafluoride]", "r²SCAN+rVV10": -1.09, "rev-vdW-DF2": -0.77, "optB88-vdW": -1.1, "HSE06-D3(BJ)": -0.97}, {"member": "MoOCl₄ [tetrachlorooxomolybdenum]", "r²SCAN+rVV10": -1.31, "rev-vdW-DF2": -1.22, "optB88-vdW": -1.56, "HSE06-D3(BJ)": -1.48}, {"member": "MoO₂Cl₂ [dichlorodioxomolybdenum]", "r²SCAN+rVV10": -1.24, "rev-vdW-DF2": -1.09, "optB88-vdW": -1.33, "HSE06-D3(BJ)": -1.42, "ωB97M-V": -1.26}, {"member": "Ru(EtCp)(dmpd) [(2,4-dimethylpentadienyl)(ethylcyclopentadienyl)ruthenium]", "r²SCAN+rVV10": -0.91, "rev-vdW-DF2": -0.88, "optB88-vdW": -1.31, "HSE06-D3(BJ)": -0.99, "ωB97M-V": -1.07}, {"member": "Ru(PhEt)(Et-chd) [(1-ethyl-1,4-cyclohexadiene)(ethylbenzene)ruthenium]", "r²SCAN+rVV10": -0.94, "rev-vdW-DF2": -0.89, "optB88-vdW": -1.44, "HSE06-D3(BJ)": -1.07}, {"member": "Ru(chd)(CO)₃ [tricarbonyl(1,3-cyclohexadiene)ruthenium]", "r²SCAN+rVV10": -0.84, "rev-vdW-DF2": -0.72, "optB88-vdW": -1.11, "HSE06-D3(BJ)": -0.86, "ωB97M-V": -0.94}, {"member": "Ru(dmbd)(CO)₃ [tricarbonyl(2,3-dimethylbutadiene)ruthenium]", "r²SCAN+rVV10": -0.82, "rev-vdW-DF2": -0.73, "optB88-vdW": -1.16, "HSE06-D3(BJ)": -0.85, "ωB97M-V": -0.93}, {"member": "Ru(tmm)(CO)₃ [tricarbonyl(trimethylenemethane)ruthenium]", "r²SCAN+rVV10": -0.7, "rev-vdW-DF2": -0.6, "optB88-vdW": -0.95, "HSE06-D3(BJ)": -0.71, "ωB97M-V": -0.81}, {"member": "RuCp₂ [bis(cyclopentadienyl)ruthenium]", "r²SCAN+rVV10": -0.91, "rev-vdW-DF2": -0.86, "optB88-vdW": -1.27, "HSE06-D3(BJ)": -0.98, "ωB97M-V": -1.05}, {"member": "RuO₄ [ruthenium tetroxide]", "r²SCAN+rVV10": -0.65, "rev-vdW-DF2": -0.45, "optB88-vdW": -0.78, "HSE06-D3(BJ)": -0.69}]}, {"quantity": "the energy of the fastest reaction's top on the layer with one molecule missing, from the reactants, in eV", "methods_and_checks": ["Plane-wave PAW DFT on slabs in the DFT code. Learned potentials proposed the structures, r²SCAN+rVV10 converged them, and any other method is a single point on those. Energies have no zero-point terms. Each member has the fastest of its searched reactions, by transition-state theory at 250 °C and 10 Pa, so the sort can change along the series. A product can fall back until its by-product leaves, or until a further step uses it up, which is assumed to take a second. An H atom that splits off an arriving molecule on a metal is assumed not to return. The layer is one packing in a small periodic cell, on an ideal slab, and a missing molecule repeats in every cell. A real layer has a range of gaps, and boundaries and dirt, and can spread aside to make room. A co-reactant can also change it, as by hydrolysing a silane's remaining ligands. So these numbers don't say whether a real film grows. No barrier in a layer has been checked against a measurement. Forty cases on layers were searched again, from another seed and with twice the effort. In r²SCAN+rVV10, 76 bound states moved by 0.06 eV on average (5% of the binding), and three were lower by 0.2 to 0.9 eV. 126 reactions' tops moved by 0.15 eV (13% of their mean distance from the gas's level): 12 were lower by 0.2 to 1.3 eV, and 14 higher by 0.2 to 1.0. So the fastest rate at 250 °C moved over a hundredfold on 17 of 75 faces. Both searches share their potentials and their rules for sites, and can miss the same path. These are calculated steps on ideal slabs, and no forecast of whether or where a film grows, even where the methods agree. A rule that we built on such steps called 22 of 50 published cases of selective deposition rightly (44%), where always saying “no selectivity” gets 25."], "members": [{"member": "Hf(NEtMe)₄ [tetrakis(ethylmethylamido)hafnium]", "note": "[C₄H₉O₃P]H* + Hf(NEtMe)₄ → [C₄H₉O₃P]Hf(NEtMe)₃* + HNEtMe, where the inhibitor's group is in square brackets. It's taken to have no barrier, which DFT didn't test."}, {"member": "Hf(NMe₂)₄ [tetrakis(dimethylamido)hafnium]", "note": "[C₄H₉O₃P]H* + Hf(NMe₂)₄ → [C₄H₉O₃P]Hf(NMe₂)₃* + HNMe₂, where the inhibitor's group is in square brackets. It's taken to have no barrier, which DFT didn't test."}, {"member": "Hf(OtBu)₄ [tetrakis(tert-butoxo)hafnium]", "note": "[C₄H₉O₃P]H* + Hf(OtBu)₄ → [C₄H₉O₃P]Hf(OtBu)₃* + tBuOH, where the inhibitor's group is in square brackets. It's taken to have no barrier, which DFT didn't test."}, {"member": "HfCl₄ [hafnium tetrachloride]", "note": "[C₄H₉O₃P]H* + HfCl₄ → [C₄H₉O₃P]HfCl₃* + HCl, where the inhibitor's group is in square brackets. Its top is a constrained structure, and no saddle. Its products apart lie higher still.", "r²SCAN+rVV10": -1.75, "rev-vdW-DF2": -1.54, "optB88-vdW": -1.96, "HSE06-D3(BJ)": -1.85, "ωB97M-V": -1.92}, {"member": "HfCp(NMe₂)₃ [(cyclopentadienyl)tris(dimethylamido)hafnium]", "note": "[C₄H₉O₃P]H* + HfCp(NMe₂)₃ → [C₄H₉O₃P]Hf(C₅H₅)(NMe₂)₂* + HNMe₂, where the inhibitor's group is in square brackets. It's taken to have no barrier, which DFT didn't test."}, {"member": "HfCp₂Me₂ [bis(cyclopentadienyl)dimethylhafnium]", "note": "[C₄H₉O₃P]H* + HfCp₂Me₂ → [C₄H₉O₃P]Hf(C₅H₅)₂Me* + CH₄, where the inhibitor's group is in square brackets.", "r²SCAN+rVV10": -0.14, "rev-vdW-DF2": -0.05, "optB88-vdW": -0.53, "HSE06-D3(BJ)": -0.17, "ωB97M-V": -0.28}, {"member": "HfI₄ [hafnium tetraiodide]", "note": "[C₄H₉O₃P]H* + HfI₄ → [C₄H₉O₃P]HfI₃* + HI, where the inhibitor's group is in square brackets. Its top is a constrained structure, and no saddle. Its products apart lie higher still.", "r²SCAN+rVV10": -1.69, "rev-vdW-DF2": -1.37, "optB88-vdW": -1.85, "HSE06-D3(BJ)": -1.93, "ωB97M-V": -2.02}, {"member": "Mo(CO)₆ [hexacarbonylmolybdenum]", "note": "[C₄H₁₀O₃P]* + Mo(CO)₆ → [C₄H₁₀O₃P]Mo(CO)₅* + CO, where the inhibitor's group is in square brackets.", "r²SCAN+rVV10": 0.4, "rev-vdW-DF2": 0.53, "optB88-vdW": 0.09, "HSE06-D3(BJ)": 0.39, "ωB97M-V": 0.41}, {"member": "Mo(NtBu)₂(NMe₂)₂ [bis(tert-butylimido)bis(dimethylamido)molybdenum]", "note": "[C₄H₉O₃P]H* + Mo(NtBu)₂(NMe₂)₂ → [C₄H₉O₃P]Mo(NtBu)₂(NMe₂)* + HNMe₂, where the inhibitor's group is in square brackets. Its top is a constrained structure, and no saddle.", "r²SCAN+rVV10": -0.62, "rev-vdW-DF2": -0.52, "optB88-vdW": -1.14, "HSE06-D3(BJ)": -0.67, "ωB97M-V": -0.82}, {"member": "Mo(PhEt)₂ [bis(ethylbenzene)molybdenum]", "note": "[C₄H₁₀O₃P]* + Mo(PhEt)₂ → [C₄H₁₀O₃P]Mo(PhEt)* + PhEt, where the inhibitor's group is in square brackets. It rises to its products."}, {"member": "Mo(cht)(CO)₃ [tricarbonyl(cycloheptatriene)molybdenum]", "note": "[C₄H₁₀O₃P]* + Mo(cht)(CO)₃ → [C₄H₁₀O₃P]Mo(cht)(CO)₂* + CO, where the inhibitor's group is in square brackets.", "r²SCAN+rVV10": 0.65, "rev-vdW-DF2": 0.7, "optB88-vdW": 0.31, "HSE06-D3(BJ)": 0.62, "ωB97M-V": 0.5}, {"member": "MoCl₅ [molybdenum pentachloride]", "note": "[C₄H₉O₃P]H* + MoCl₅ → [C₄H₉O₃P]MoCl₄* + HCl, where the inhibitor's group is in square brackets. It rises to its products."}, {"member": "MoF₆ [molybdenum hexafluoride]", "note": "[C₄H₉O₃P]H* + MoF₆ → [C₄H₉O₃P]MoF₅* + HF, where the inhibitor's group is in square brackets. Its top is a constrained structure, and no saddle. Its products apart lie higher still.", "r²SCAN+rVV10": -0.18, "rev-vdW-DF2": 0.05, "optB88-vdW": -0.28, "HSE06-D3(BJ)": -0.02}, {"member": "MoOCl₄ [tetrachlorooxomolybdenum]", "note": "[C₄H₉O₃P]H* + MoOCl₄ → [C₄H₉O₃P]MoOCl₃* + HCl, where the inhibitor's group is in square brackets. Its top is a constrained structure, and no saddle. Its products apart lie higher still.", "r²SCAN+rVV10": -0.04, "rev-vdW-DF2": 0.03, "optB88-vdW": -0.23, "HSE06-D3(BJ)": -0.01}, {"member": "MoO₂Cl₂ [dichlorodioxomolybdenum]", "note": "[C₄H₉O₃P]H* + MoO₂Cl₂ → [C₄H₉O₃P]MoO₂Cl* + HCl, where the inhibitor's group is in square brackets. It's taken to have no barrier, which DFT didn't test."}, {"member": "Ru(EtCp)(dmpd) [(2,4-dimethylpentadienyl)(ethylcyclopentadienyl)ruthenium]", "note": "[C₄H₉O₃P]H* + Ru(EtCp)(dmpd) → [C₄H₉O₃P]Ru(EtCp)* + Hdmpd, where the inhibitor's group is in square brackets. Its top is a constrained structure, and no saddle.", "r²SCAN+rVV10": 0.04, "rev-vdW-DF2": 0.16, "optB88-vdW": -0.46, "HSE06-D3(BJ)": 0.2, "ωB97M-V": 0.07}, {"member": "Ru(PhEt)(Et-chd) [(1-ethyl-1,4-cyclohexadiene)(ethylbenzene)ruthenium]", "note": "[C₄H₁₀O₃P]* + Ru(PhEt)(Et-chd) → [C₄H₁₀O₃P]Ru(PhEt)* + Et-chd, where the inhibitor's group is in square brackets. Its top is a constrained structure, and no saddle. Its products apart lie higher still.", "r²SCAN+rVV10": 1.55, "rev-vdW-DF2": 1.71, "optB88-vdW": 0.94, "HSE06-D3(BJ)": 1.48}, {"member": "Ru(chd)(CO)₃ [tricarbonyl(1,3-cyclohexadiene)ruthenium]", "note": "[C₄H₁₀O₃P]* + Ru(chd)(CO)₃ → [C₄H₁₀O₃P]Ru(chd)(CO)₂* + CO, where the inhibitor's group is in square brackets.", "r²SCAN+rVV10": 1.25, "rev-vdW-DF2": 1.23, "optB88-vdW": 0.83, "HSE06-D3(BJ)": 1.17, "ωB97M-V": 1.02}, {"member": "Ru(dmbd)(CO)₃ [tricarbonyl(2,3-dimethylbutadiene)ruthenium]", "note": "[C₄H₁₀O₃P]* + Ru(dmbd)(CO)₃ → [C₄H₁₀O₃P]Ru(dmbd)(CO)₂* + CO, where the inhibitor's group is in square brackets.", "r²SCAN+rVV10": 0.91, "rev-vdW-DF2": 1.02, "optB88-vdW": 0.65, "HSE06-D3(BJ)": 0.97, "ωB97M-V": 0.76}, {"member": "Ru(tmm)(CO)₃ [tricarbonyl(trimethylenemethane)ruthenium]", "note": "[C₄H₁₀O₃P]* + Ru(tmm)(CO)₃ → [C₄H₁₀O₃P]Ru(tmm)(CO)₂* + CO, where the inhibitor's group is in square brackets.", "r²SCAN+rVV10": 1.03, "rev-vdW-DF2": 1.09, "optB88-vdW": 0.69, "HSE06-D3(BJ)": 1.03, "ωB97M-V": 0.83}, {"member": "RuCp₂ [bis(cyclopentadienyl)ruthenium]", "note": "[C₄H₉O₃P]H* + RuCp₂ → [C₄H₉O₃P]Ru(C₅H₅)* + CpH, where the inhibitor's group is in square brackets.", "r²SCAN+rVV10": 1.26, "rev-vdW-DF2": 1.34, "optB88-vdW": 0.8, "HSE06-D3(BJ)": 1.43, "ωB97M-V": 1.41}, {"member": "RuO₄ [ruthenium tetroxide]", "note": "[C₄H₉O₃P]H* + RuO₄ → [C₄H₉O₃P]ORuO₂(OH)*, where the inhibitor's group is in square brackets.", "r²SCAN+rVV10": 0.55, "rev-vdW-DF2": 0.63, "optB88-vdW": 0.38, "HSE06-D3(BJ)": 0.47}]}]}